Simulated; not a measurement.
{"reaction": "MoO2Br2 + HI → MoO(OH)Br2I", "what": "Addition in the gas: the H–I bond of HI adds across Mo=O, with I going to Mo.", "about": "One reaction of two uncharged molecules in the gas. The first is a precursor for atomic layer or chemical vapour deposition, a fragment of one or the product of its earlier exchanges, and the other a co-reactant, etchant, by-product or radical that it may meet. Such reactions run where doses overlap, and are only analogues of those on a surface. The reaction was listed by rule, so the same pair may react faster in another way, and its molecules may never have been made. Each is taken as a monomer, though some, such as BH3 and many of Al's, dimerise. Formulas show which atoms are joined, and no multiple bonds.", "method": {"program": "PySCF 2.15.1, in Gaussian basis sets with density fitting. Elements beyond Kr have scalar-relativistic core potentials, and lighter ones no relativity.", "search": "The learned potential OrbMol-v2 searched each molecule's shapes, conformers and spins. It sought the path from random guesses with the bonds half made, and by drawing the free molecules together, and followed each saddle down on both sides. Isomers of one complex are taken to interconvert freely.", "structures": "The lowest few forms of each molecule and the lowest path's saddles were relaxed in ωB97X-D3(BJ), in def2-TZVP with def2-SVP on C and H. So were that path's intermediates, and the reactants' complex and the deepest one where the potential binds them by over 34 kJ/mol, in one whole spin. That functional also gave the harmonic vibrations (by finite differences), the dipoles, the Mayer bond orders and the Hirshfeld charges, whose free atoms are spherical, spin-restricted Hartree–Fock ones.", "energies": "Single points on those structures in def2-TZVPD, with no counterpoise correction. ωB97M-V is the main method, and each molecule has the spin that is lowest in it. Open shells are unrestricted, and so is a singlet saddle, pair's complex or molecule with a partly filled d shell, where ωB97X-D3(BJ) finds that lower. Those states were tested for stability only in that functional, from which the others start. The d⁰ molecules of Cr, Ru and Os were tested too, unless a doubt says otherwise, but are taken as open shells only where all four functionals prefer that by 8 kJ/mol or more, since exact exchange favours it. Other singlet molecules are restricted and untested. r²SCAN has no exact exchange, and usually puts barriers too low. Spin–orbit coupling is left out, but for the levels of free O, OH and halogen atoms, which are from separate first-order PBE0 runs in our DFT code.", "CCSD(T)": "On restricted Hartree–Fock orbitals with a frozen core, in def2-TZVPP, plus MP2's change on going to def2-QZVPP. It isn't extrapolated to a complete basis. Transition metals' outer s and p shells, and the d shells of Ga to Br and In to I, are correlated in these valence bases with no counterpoise correction, which overbinds their saddles and complexes (by up to 26 kJ/mol, or 39%, in a few tests in MP2).", "thermal_terms": "Ideal gases at 1 bar, of rigid rotors with unscaled harmonic vibrations, each in one conformer. The entropy of modes under about 100 cm⁻¹ is damped by Grimme's formula. All the methods share these terms.", "rates": "Transition-state theory from the free reactants over each saddle, with Eckart's tunnelling. That is in series with their meeting, as hard spheres 5 Å across, and with the products' parting, by detailed balance with such a meeting (or for a single product, with its falling apart at kT/h). They're forward rates, in the limit of high pressure, with any complex in a steady state. An error of 10 kJ/mol changes one eightfold at 300 °C. The shared entropies' error can be tenfold too, and isn't in the spread."}, "known_errors": ["Against measurements on small molecules, ωB97M-V missed three of our five marks. Its reaction enthalpies are off by 7 kJ/mol on average (8%) in 27 cases with no transition metal, which passed, and by 20 (24%) in 14 with one, which missed. Its 16 rates of abstraction are off threefold on average, which passed. Its 12 other rates are off twentyfold, and their changes between like cases by 106%, which missed. The worst are its only two of transition metals: Ti(NMe2)4 with NH3 is ten million times too slow, for no known reason, and Fe(CO)4 with H2, which changes spin, 20,000 times too fast. Its 20 activation energies are off by 7 kJ/mol (42%), which missed. In that order CCSD(T), which lacks that Ti case, is off by 6%, 16%, elevenfold, eightfold and 21%. Four more cases have no calculated rate. Nearly all the rates are of silanes and germanes, and none is of Mo, W, Ru, Rh or Ir, nor of an exchange between centres, a silylation, an addition to an oxo or a transfer of O.", "In 47 random cases with a rate, most of them small, a separate search from other random starts gave one over ten times higher in 1 (2%), by 300,000 times, and over ten times lower in 2.", "DFT refines only the potential's lowest saddle for a stage, unless that fails. "], "molecules": {"MoO2Br2": {"spin": "singlet", "charges_e": ["Mo +0.83"], "dipole_D": 1.25, "symmetry_number": 2}, "HI": {"spin": "singlet", "reacting_bonds": ["H–I 1.61 Å, order 0.99"], "dipole_D": 0.51, "symmetry_number": 1}, "MoO(OH)Br2I": {"spin": "singlet", "reacting_bonds": ["Mo–I 2.69 Å, order 1.03", "H–O 0.97 Å, order 0.93"], "charges_e": ["Mo +0.77"], "dipole_D": 1.95, "symmetry_number": 1}}, "the_parted_bond_in_the_product": "H–I 2.84 Å, order 0.00", "reaction_enthalpy_at_298_K_kJ_mol": {"ωB97M-V": 9.6, "PW6B95-D3(BJ)": -2.4, "PBE0-D3(BJ)": -4.9, "r²SCAN-D4": 1.0, "CCSD(T)": 13.8, "range": "18.7 kJ/mol, of values near zero", "signs": "differ"}, "of_which_zero_point_kJ_mol": 14.8, "reaction_entropy_at_298_K_J_mol_K": -137.0, "ωB97M-V_reaction_free_energy_at_1_bar_kJ_mol": {"100 °C": 61.0, "200 °C": 75.1, "300 °C": 89.1, "400 °C": 102.9}, "paths": [{"whole_spin": "singlet", "tries": 192, "path": "The lowest found. A lower one may exist.", "stages": [{"saddle_between": "the reactants' complex and the product, by descents in DFT", "imaginary_mode_cm-1": "1095i", "enthalpy_over_the_free_reactants_at_298_K_kJ_mol": {"ωB97M-V": 68.1, "PW6B95-D3(BJ)": 56.4, "PBE0-D3(BJ)": 47.4, "r²SCAN-D4": 45.9, "CCSD(T)": 65.4, "range": "22.2 kJ/mol, 39% of their mean size", "signs": "agree"}, "of_which_zero_point_kJ_mol": -0.4, "entropy_at_298_K_J_mol_K": -148.5, "parting": ["H–I 1.91 Å, order 0.49"], "forming": ["Mo–I 3.16 Å, order 0.52", "H–O 1.21 Å, order 0.43"], "charge_on_the_first_reactants_atoms_e": 0.16, "structure_Å": "Mo 0.00 0.00 0.00; Br 0.06 2.34 0.35; Br -2.12 -1.02 -0.26; O 0.39 -0.52 1.51; O 1.27 -0.64 -1.00; I -0.42 0.82 -3.03; H 0.87 -0.19 -2.05"}]}], "rates": {"°C": [100, 200, 300, 400], "log10_rate_constant_cm3_per_molecule_and_s": {"ωB97M-V": [-23.4, -21.4, -20.1, -19.1], "PW6B95-D3(BJ)": [-21.8, -20.1, -19.0, -18.2], "PBE0-D3(BJ)": [-20.5, -19.1, -18.2, -17.5], "r²SCAN-D4": [-20.3, -19.0, -18.0, -17.4], "CCSD(T)": [-23.0, -21.1, -19.8, -18.9], "range": [3.1, 2.4, 2.1, 1.7]}, "ωB97M-V_log10_chance_per_collision": [-13.8, -11.8, -10.5, -9.6], "ωB97M-V_limited_at_300_°C_by": "a saddle", "ωB97M-V_tunnelling_factor_at_the_highest_saddle": [2.3, 1.7, 1.4, 1.3]}, "doubts": ["A single product has to lose its energy in collisions, so at a reactor's low pressure the rate can be far lower, or the product may fall apart in another way.", "Some of these results are doubtful; see the notes after them."], "notes_on_the_results": {"doubts": ["On the potential the singlet saddle's descent towards the products stops in a strained form, about 51 kJ/mol over them. The way between the two wasn't sought, so the barrier may be higher."]}, "run_times": ["search over shapes, conformers and spins, with the learned potential OrbMol-v2, 3 runs (2 to 7 atoms): 7 to 30 s each on 4 vCPUs (AMD EPYC, Intel Xeon).", "ωB97X-D3(BJ) relaxations and vibrations, and single points in four functionals, in PySCF, 2 runs (5 to 7 atoms): 280 to 1,352 s each on 8 vCPUs (AMD EPYC, Intel Xeon).", "ωB97X-D3(BJ) relaxations and vibrations, and single points in four functionals, in PySCF (2 atoms): 11 s on 4 vCPUs (AMD EPYC).", "search for a reaction's path, with the learned potential OrbMol-v2, 2 runs (7 atoms): 116 to 192 s each on 16 vCPUs (AMD EPYC).", "ωB97X-D3(BJ) saddle search and vibrations, and single points in four functionals, in PySCF (7 atoms): 1,649 s on 8 vCPUs (AMD EPYC).", "CCSD(T) in a triple-zeta basis, and MP2 in that and a quadruple-zeta one, in PySCF, 2 runs (7 atoms): 2,411 to 2,543 s each on 16 vCPUs (AMD EPYC, Intel Xeon).", "CCSD(T) in a triple-zeta basis, and MP2 in that and a quadruple-zeta one, in PySCF (5 atoms): 796 s on 8 vCPUs (AMD EPYC).", "CCSD(T) in a triple-zeta basis, and MP2 in that and a quadruple-zeta one, in PySCF (2 atoms): 5 s on 4 vCPUs (AMD EPYC)."]}